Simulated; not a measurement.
{"material": "P-4m2 Ga₂AsP(100) [zincblende (110)] on Pnnm InS(100)", "family": "junctions of semiconductors and insulators", "design": {"substrate": "InS", "film": "Ga2AsP", "fit": 1}, "method": "One abrupt interface between two stoichiometric slabs in vacuum, at 0 K, with the film strained to the substrate. Indices are on the axes of each space group's standard setting. Each crystal was relaxed beforehand in r²SCAN+rVV10 in VASP. The learned potential PET-MAD ranked its faces and endings, and with D3 chose the arrangement, and but for magnetic metals and some other magnets set the film's thinning and inner displacements and each slab's far face, which DFT holds as they are. r²SCAN+rVV10 in our DFT code (PAW, 480 eV, dipole correction) relaxed up to 6 Å on each side of the interface, and the same atoms of each slab alone, for up to three pairs of endings. The values are those of the pair with the highest work of separation less the cost of its two cuts, which is the potential's less what the bare slabs gain in DFT. Band edges are those of the unstrained bulk crystals in HSE06, plus any spin–orbit shift from r²SCAN in VASP, lined up by the atoms' potentials in each slab's middle, and followed to the interface along any field there.", "check_against_measurements": {"summary": "The valence offsets were compared with published measurements on 103 pairs, whatever face was measured, and the conduction offsets on 40, many of them derived from measured gaps. They were 0.91 and 0.93 eV off (root mean square). Half of the valence offsets were within 0.38 eV, but 19 missed by over 1 eV, and the worst by 3.9 eV. Sorted afterwards, those with a face that is said to be made neutral by a partly filled plane, or with a warning of a field, did no better than predicting no change, and those with a gap of over 6 eV were about 1.2 eV off. The work and the dipole are unchecked. About a fifth of the library was added after this comparison: most of its magnets, ordered alloys and semimetals, every crystal of over 24 atoms, and those with Pr, Nd or a noble gas.", "properties": {"valence offset": {"bar": "missed, with a mean error in a change of 0.92 eV, against a bar of 0.35 and 1.76 for predicting no change", "least_change_taken_as_resolved": "0.95 eV"}, "conduction offset": {"bar": "missed, with a mean error in a change of 0.70 eV, against a bar of 0.35 and 1.42 for predicting no change", "least_change_taken_as_resolved": "0.95 eV"}}}, "warnings": ["Under this face, Ga₂AsP's ordered cell has planes with unlike shares of As and P, where a random alloy's are alike. So its bare levels and the values belong to this ordering and ending, and needn't be the alloy's.", "Ga₂AsP is a small ordered cell, which stands for a crystal whose mixed atoms are usually disordered. Its gap and band edges may differ from a random one's by a few tenths of an eV.", "Nothing tests how far the two crystals would react in time, or whether this interface could be grown. Other faces, endings or oxygen contents can give very different values."], "caution": "Some of these results are doubtful; see the notes after them.", "substrate": {"formula": "InS", "space_group": "Pnnm", "lattice_lengths_A": [4.488, 10.7, 3.954], "face": "(100)", "cells_in_the_ending": 1, "outer_planes_before_relaxing": "S, In at 1.6 Å, S at 2.2 Å, In at 2.7 Å (the cut goes through a plane of S₂, and leaves it partly filled, with S)", "on_the_relaxed_bare_face": "each element's outermost atom lies at a depth of 0.0 Å for S and 1.3 Å for In", "hse06_gap_eV": 1.89, "r2scan_rvv10_gap_without_spin_orbit_coupling_eV": 1.48, "spin_orbit_coupling_included": true, "bare_ionisation_energy_eV": 7.29, "bare_electron_affinity_eV": 5.4}, "film": {"formula": "Ga2AsP", "space_group": "P-4m2", "lattice_lengths_A": [3.912, 3.912, 5.561], "face": "(100)", "cells_in_the_ending": 1, "outer_planes_before_relaxing": "GaP, GaAs at 2.0 Å", "on_the_relaxed_bare_face": "each element's outermost atom lies at a depth of 0.0 Å for P, 0.5 Å for Ga and 2.2 Å for As", "note": "The lattice lengths are the unstrained crystal's, and the bare levels the strained film's.", "hse06_gap_eV": 1.76, "r2scan_rvv10_gap_without_spin_orbit_coupling_eV": 1.45, "spin_orbit_coupling_included": true, "bare_ionisation_energy_eV": 5.36, "bare_electron_affinity_eV": 3.6}, "fit": "2 cells of Ga₂AsP(100) on 1 of InS(100), with [010] along [001], in 42.3 Å² and 88 atoms; the film is strained by +1.1% and −3.8% in the plane and +1.4% along its normal", "values": {"valence_offset_eV": 1.71, "conduction_offset_eV": 1.58, "work_of_separation_J_per_m2": 0.64, "shortest_distance_across_A": 2.29, "interface_dipole_eV": -0.22, "alignment": "staggered (type II), with the lower conduction edge in InS and the higher valence edge in Ga₂AsP"}, "standard_errors": {"valence_offset_eV": 0.2, "conduction_offset_eV": 0.2, "interface_dipole_eV": 0.2}, "definitions": {"valence_offset_eV": "The film's valence edge less the substrate's.", "conduction_offset_eV": "The film's conduction edge less the substrate's.", "work_of_separation_J_per_m2": "The energy to part the interface into two relaxed slabs, with the film still strained.", "shortest_distance_across_A": "The shortest distance between an atom of the substrate and one of the film.", "interface_dipole_eV": "How far joining raises the film's levels against the substrate's, from where a common vacuum level puts them.", "standard_errors": "Rough allowances for tied endings, a field in a slab, charge in r²SCAN's bands or a semimetal's gap on the k-mesh. They aren't statistical, and leave out the method's own error."}, "search": ["the learned potential PET-MAD, with D3's dispersion, relaxed 32 placings of 2 pairs of endings, and has a work of separation of 0.67 J/m² for this one", "InS ends, before relaxing and in one cell of its face, in S, In at 1.6 Å, S at 2.2 Å, In at 2.7 Å (the cut goes through a plane of S₂, and leaves it partly filled, with S)", "Ga₂AsP ends, before relaxing and in one cell of its face, in GaP, GaAs at 2.0 Å", "Ga₂AsP's indices are on its ordered cell's axes, and its (100) is the (110) face of its parent zincblende"], "other_endings": ["in the same DFT with Ga₂AsP ending in GaAs, GaP at 2.0 Å, which ranks 0.04 J/m² behind: valence offset +1.72 eV, conduction offset +1.59 eV, dipole −0.21 eV and work of separation 0.60 J/m², with a bare ionisation energy of 5.36 eV for Ga₂AsP and Ga–S nearest across (its joined cell's furthest atom, of S, moved 2.52 Å; less sure, for charge in r²SCAN's own bands and a rearranged joined cell)"], "bonding": "shortest distance across 2.29 Å (Ga–S, the film's atom first); contacts within 1.17 times their covalent radii and 0.7 Å of both atoms' shortest: Ga–S 2.4 per nm² at 2.29 Å, P–In 2.4 per nm² at 2.67 Å", "structure": {"cell_A": [[3.954, 0.0, 0.0], [0.0, 10.7, 0.0], [0.0, 0.0, 61.44]], "symbols": "S In S In In S S In In S S In In S S In In S S In In S S In In S S In In S S In In S S In In S In S Ga As Ga P Ga As Ga P Ga As Ga P Ga As Ga P Ga As Ga P Ga As Ga P Ga As Ga P Ga As Ga P Ga As Ga P Ga As Ga P Ga As Ga P Ga As Ga P", "substrate_atoms": 40, "positions_from_the_learned_potential_A": [[0.0, 6.6, 6.63], [1.98, 6.92, 7.96], [1.98, 9.19, 9.11], [1.97, 4.71, 9.83], [0.0, 9.35, 10.67], [3.95, 3.4, 10.83], [0.01, 6.92, 11.49], [3.95, 1.15, 11.97], [1.98, 6.64, 13.1], [1.98, 1.64, 13.53], [1.98, 9.06, 13.7], [1.98, 4.07, 14.18], [0.0, 9.42, 15.3], [0.0, 3.71, 15.77], [0.0, 6.99, 15.94], [0.0, 1.28, 16.42], [1.98, 6.62, 17.54], [1.98, 1.64, 18.02], [1.98, 9.06, 18.19], [1.98, 4.07, 18.66], [0.0, 9.42, 19.79], [0.0, 3.71, 20.26], [0.0, 6.99, 20.43], [0.0, 1.28, 20.91], [1.98, 6.62, 22.03], [1.98, 1.64, 22.51], [1.98, 9.06, 22.68], [1.98, 4.07, 23.15], [0.0, 9.42, 24.27], [0.0, 3.74, 24.76], [0.01, 7.29, 25.55], [0.0, 1.28, 25.32], [1.99, 6.53, 26.94], [1.98, 1.4, 26.93], [1.99, 7.59, 29.29], [1.98, 3.85, 27.58], [0.01, 9.04, 29.92], [0.0, 3.61, 29.09], [0.01, 1.13, 29.65], [1.98, 1.63, 31.14], [0.01, 7.77, 54.08], [1.98, 1.27, 54.81], [1.99, 0.08, 52.65], [0.01, 9.48, 52.49], [0.01, 8.18, 50.52], [1.99, 1.43, 50.58], [1.99, 0.09, 48.57], [0.01, 9.49, 48.57], [0.01, 8.19, 46.59], [1.99, 1.46, 46.59], [1.99, 0.09, 44.61], [0.01, 9.49, 44.6], [0.01, 8.19, 42.62], [1.99, 1.46, 42.62], [1.99, 0.09, 40.64], [0.01, 9.49, 40.64], [0.01, 8.19, 38.66], [1.99, 1.46, 38.66], [1.99, 0.07, 36.69], [0.01, 9.48, 36.66], [0.01, 8.2, 34.64], [1.99, 1.43, 34.72], [1.99, 0.02, 32.76], [0.01, 9.41, 32.59], [0.01, 2.42, 54.08], [1.98, 6.62, 54.81], [1.99, 5.43, 52.65], [0.01, 4.13, 52.49], [0.01, 2.83, 50.52], [1.99, 6.78, 50.58], [1.99, 5.44, 48.57], [0.01, 4.14, 48.57], [0.01, 2.84, 46.59], [1.99, 6.81, 46.59], [1.99, 5.44, 44.61], [0.01, 4.14, 44.6], [0.01, 2.84, 42.62], [1.99, 6.81, 42.62], [1.99, 5.44, 40.64], [0.01, 4.14, 40.64], [0.01, 2.84, 38.66], [1.99, 6.81, 38.66], [1.99, 5.42, 36.69], [0.01, 4.12, 36.67], [0.01, 2.84, 34.66], [1.99, 6.84, 34.7], [1.98, 5.07, 33.1], [0.01, 3.99, 32.58]], "relaxed_positions_A": [[0.0, 6.6, 6.63], [1.98, 6.92, 7.96], [1.98, 9.19, 9.11], [1.97, 4.71, 9.83], [0.0, 9.35, 10.67], [3.95, 3.4, 10.83], [0.01, 6.92, 11.49], [3.95, 1.15, 11.97], [1.98, 6.64, 13.1], [1.98, 1.64, 13.53], [1.98, 9.06, 13.7], [1.98, 4.07, 14.18], [0.0, 9.42, 15.3], [0.0, 3.71, 15.77], [0.0, 6.99, 15.94], [0.0, 1.28, 16.42], [1.98, 6.62, 17.54], [1.98, 1.64, 18.02], [1.98, 9.06, 18.19], [1.98, 4.07, 18.66], [0.0, 9.42, 19.79], [0.0, 3.71, 20.26], [0.0, 6.99, 20.43], [0.0, 1.28, 20.91], [1.98, 6.62, 22.03], [1.98, 1.64, 22.51], [1.98, 9.06, 22.68], [1.98, 4.07, 23.15], [0.0, 9.42, 24.27], [0.0, 3.73, 24.72], [0.0, 7.28, 25.52], [0.0, 1.27, 25.33], [1.98, 6.56, 26.97], [1.98, 1.42, 26.9], [1.98, 7.55, 29.32], [1.98, 3.88, 27.61], [0.01, 9.02, 29.95], [0.0, 3.58, 29.08], [0.01, 1.1, 29.72], [1.98, 1.67, 31.16], [0.0, 7.79, 54.1], [1.98, 1.28, 54.83], [1.99, 0.1, 52.67], [0.01, 9.49, 52.51], [0.01, 8.19, 50.54], [1.99, 1.44, 50.6], [1.99, 0.1, 48.59], [0.01, 9.5, 48.59], [0.01, 8.21, 46.61], [1.99, 1.48, 46.61], [1.99, 0.1, 44.63], [0.01, 9.5, 44.62], [0.01, 8.21, 42.64], [1.99, 1.48, 42.64], [1.99, 0.1, 40.66], [0.01, 9.5, 40.66], [0.01, 8.21, 38.68], [1.99, 1.48, 38.68], [1.99, 0.08, 36.71], [0.01, 9.49, 36.67], [0.01, 8.21, 34.66], [1.99, 1.45, 34.74], [1.99, 0.04, 32.77], [0.01, 9.41, 32.59], [0.0, 2.44, 54.1], [1.98, 6.63, 54.83], [1.99, 5.45, 52.67], [0.01, 4.15, 52.51], [0.01, 2.84, 50.54], [1.99, 6.79, 50.6], [1.99, 5.45, 48.59], [0.01, 4.15, 48.59], [0.01, 2.86, 46.61], [1.99, 6.83, 46.61], [1.99, 5.45, 44.63], [0.01, 4.15, 44.62], [0.01, 2.86, 42.64], [1.99, 6.83, 42.64], [1.99, 5.45, 40.66], [0.01, 4.15, 40.66], [0.01, 2.86, 38.68], [1.99, 6.83, 38.68], [1.99, 5.43, 36.71], [0.01, 4.13, 36.69], [0.01, 2.86, 34.67], [1.99, 6.85, 34.72], [1.99, 5.08, 33.12], [0.01, 4.0, 32.59]], "largest_force_eV_per_A": 0.009}, "notes_on_the_results": {"warnings": ["InS's bare levels, and so the dipole, are those of its partly filled plane, and may be far from a real surface's. So may the line-up, where the crystals hardly bond.", "In r²SCAN's narrower gaps the two crystals' bands overlap, so charge that passes between them may make the offsets too small.", "The joined cell has rearranged, moving an atom of S in InS by 2.6 Å, and another search could end elsewhere."]}, "run_times": ["structure search with the learned potential PET-MAD and D3 (88 atoms): 177 s on 16 vCPUs (AMD EPYC).", "r²SCAN+rVV10 potentials and edges of a bulk crystal in our DFT code, 2 runs (4 to 8 atoms): 7 to 10 s each on 16 vCPUs (Intel Xeon).", "HSE06 band edges of a bulk crystal in our DFT code, 2 runs (4 to 8 atoms): 6 to 8 s each on 16 vCPUs (AMD EPYC).", "r²SCAN+rVV10 relaxation of a slab in our DFT code, 5 runs (40 to 88 atoms): 58 to 296 s each on 16 vCPUs (Intel Xeon).", "r²SCAN+rVV10 single point of a slab in our DFT code, 5 runs (40 to 88 atoms): 27 to 100 s each on 16 vCPUs (Intel Xeon)."]}